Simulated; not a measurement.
{"formula": "TiNi6Sn", "space_group": "P4/mmm", "property": "Bader charges", "method": {"name": "r²SCAN, with Bader's analysis of the density", "program": "our DFT code", "known_error": "In our tests on over 100 crystals, our DFT code's and VASP's mean charges of an element differed by 0.01 e in the median, and by about 0.3 e at most, in perchlorates, where our DFT code's match a calculation with all the electrons."}, "notes": ["Sites are numbered by element in the order of the structure's list, and are given only where an element's atoms differ by 0.05 e or more.", "A Bader charge is not an oxidation state: in a salt it's usually smaller, and in an alloy it also counts how the atoms share the space.", "Our own script averages the atoms' charges, and gives any maximum of the density on a bond between two like atoms of a non-metal or metalloid to those atoms.", "Electrons between the atoms, as in an electride, count as an atom's unless the density has a maximum there.", "The values leave out spin–orbit coupling."], "values": {"mean_charges_e": {"Ti": 1.46, "Ni": -0.34, "Sn": 0.56}, "charges_of_unlike_sites_e": {"Ni1": -0.42, "Ni2": -0.23, "Ni3": -0.34}, "mean_basin_volumes_Å3": {"Ti": 8.9, "Ni": 12.0, "Sn": 14.7}}, "structure": {"cell": {"a": 3.639, "c": 7.224}, "sites": [["Ti", "1a", 0, 0, 0], ["Ni", "1c", 0.5, 0.5, 0], ["Ni", "1d", 0.5, 0.5, 0.5], ["Ni", "4i", 0, 0.5, 0.2396], ["Sn", "1b", 0, 0, 0.5]], "relaxed_in": "r²SCAN", "starting_structure": "a guess, made by putting other elements into a structure that a learned potential had relaxed, and scaling its cell"}, "ground_state": {"method": "r²SCAN", "program": "our DFT code", "energy_above_hull_meV_per_atom": 4, "magnetic_order": "none"}, "run_times": {"this_property": ["Our DFT code, r²SCAN single point with Bader charges (8 atoms, 968 k-points): 58 s on 4 vCPUs (Intel Xeon)."]}}